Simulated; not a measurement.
{"series": "Wet etching by F⁻, with 3 further water molecules: SiF₃ bound to a bridging C", "what_changes": "the group that leaves", "about": "These values are gathered from the members' own records, and the series may have further members that aren't given here. A pair of members is compared in the methods that have both. The methods disagree on it if two put it in opposite orders, each by more than any stated margin, and it's otherwise too close to tell if one is within that margin. Signs are counted likewise. A percentage is null where the mean size is within the margin. Agreement between methods doesn't show that they're right.", "quantities": [{"quantity": "the free-energy barrier at 25 °C, in kJ/mol, as the largest rise from the separate reactants, their complex or an intermediate", "methods_and_checks": ["Each cluster is a free molecule, whose name gives the bond that breaks after a dash, or as atoms 1 and 2 of its SMILES, and one step's rate isn't a film's etch rate. The functionals' values are def2-TZVPD single points by PySCF 2.15.1, in SMD water unless another continuum is named, on B3LYP-D4's structures, which a learned potential proposed, and with B3LYP-D4's vibrations. Any CCSD(T) is Psi4 1.11's DLPNO, with MP2's correction to the basis limit and ωB97M-V's solvation. The separate reactants are the cluster alone, and the etchant with its waters, each at 1 mol/L but for water, which is pure. Every method's barrier is along the path whose top is the lowest found by ωB97M-V, though it may start from a minimum beside that path, and every method's highest free energy is on that same path, which needn't be the lowest by the other methods. These calculations missed their check against measurements. ωB97M-V's barriers are 13 kJ/mol (17%) off on average for molecules in water, and order 49 of 53 clearly different pairs rightly, but its differences are about as far off as the measured ones are large. Against films' etch rates it's 27 kJ/mol (30%) off for Si, Ge and their compounds, and 44 (54%) too low for metals' oxides. It orders only 24 of 35 clear pairs of films rightly, and wrongly makes nitride faster than silica in dilute HF, and Ge slower than Si in H₂O₂."], "members": [{"member": "SiF₃–CH₃", "note": "Associative.", "ωB97M-V": 126.2, "PBE0-D3(BJ)": 125.4, "r²SCAN-D4": 111.0, "LC-ωPBE-D3(BJ)": 128.9, "CCSD(T)": 135.1, "ωB97M-V in C-PCM": 124.0}, {"member": "SiF₃–CH₂CH₂SiH₃", "note": "Associative.", "ωB97M-V": 123.7, "PBE0-D3(BJ)": 123.0, "r²SCAN-D4": 106.2, "LC-ωPBE-D3(BJ)": 126.9, "CCSD(T)": 131.4, "ωB97M-V in C-PCM": 117.9}, {"member": "SiF₃–CH₂SiH₃", "note": "Associative.", "ωB97M-V": 122.8, "PBE0-D3(BJ)": 116.0, "r²SCAN-D4": 107.2, "LC-ωPBE-D3(BJ)": 121.6, "CCSD(T)": 131.0, "ωB97M-V in C-PCM": 120.0}, {"member": "SiF₃–CH₂Si(OH)₃", "note": "Associative. Its record lists a doubt.", "ωB97M-V": 121.5, "PBE0-D3(BJ)": 117.9, "r²SCAN-D4": 108.6, "LC-ωPBE-D3(BJ)": 118.9, "ωB97M-V in C-PCM": 125.0}, {"member": "SiF₃–CH(SiH₃)₂", "note": "Associative.", "ωB97M-V": 117.6, "PBE0-D3(BJ)": 110.4, "r²SCAN-D4": 102.7, "LC-ωPBE-D3(BJ)": 120.7, "CCSD(T)": 124.7, "ωB97M-V in C-PCM": 115.8}, {"member": "SiF₃–C(SiH₃)₃", "note": "Associative. Its record lists a doubt.", "ωB97M-V": 94.0, "PBE0-D3(BJ)": 89.8, "r²SCAN-D4": 81.4, "LC-ωPBE-D3(BJ)": 104.5, "ωB97M-V in C-PCM": 96.3}], "agreement": {"margin": 4.0, "all methods": {"on_each_member's_sign": {"agree": 6, "disagree": 0}, "on_each_pair's_order": {"agree": 6, "disagree": 1, "too_close_to_tell": 8}}, "PBE0-D3(BJ) against ωB97M-V": {"on_each_member's_sign": {"agree": 6, "disagree": 0}, "on_each_pair's_order": {"agree": 9, "disagree": 0, "too_close_to_tell": 6}, "mean_difference": -3.88, "mean_absolute_difference_as_percent_of_the_mean_size": 3.3, "mean_absolute_difference_in_changes_between_members_as_percent_of_their_mean_size": 28.3}, "r²SCAN-D4 against ωB97M-V": {"on_each_member's_sign": {"agree": 6, "disagree": 0}, "on_each_pair's_order": {"agree": 7, "disagree": 0, "too_close_to_tell": 8}, "mean_difference": -14.8, "mean_absolute_difference_as_percent_of_the_mean_size": 12.6, "mean_absolute_difference_in_changes_between_members_as_percent_of_their_mean_size": 18.2}, "LC-ωPBE-D3(BJ) against ωB97M-V": {"on_each_member's_sign": {"agree": 6, "disagree": 0}, "on_each_pair's_order": {"agree": 8, "disagree": 0, "too_close_to_tell": 7}, "mean_difference": 2.62, "mean_absolute_difference_as_percent_of_the_mean_size": 3.3, "mean_absolute_difference_in_changes_between_members_as_percent_of_their_mean_size": 43.8}, "ωB97M-V in C-PCM against ωB97M-V": {"on_each_member's_sign": {"agree": 6, "disagree": 0}, "on_each_pair's_order": {"agree": 7, "disagree": 0, "too_close_to_tell": 8}, "mean_difference": -1.13, "mean_absolute_difference_as_percent_of_the_mean_size": 2.6, "mean_absolute_difference_in_changes_between_members_as_percent_of_their_mean_size": 34.4}, "CCSD(T) against ωB97M-V": {"on_each_member's_sign": {"agree": 4, "disagree": 0}, "on_each_pair's_order": {"agree": 3, "disagree": 0, "too_close_to_tell": 3}, "mean_difference": 7.98, "mean_absolute_difference_as_percent_of_the_mean_size": 6.5, "mean_absolute_difference_in_changes_between_members_as_percent_of_their_mean_size": 22.1}}}, {"quantity": "the path's highest free energy above the separate reactants at 25 °C, in kJ/mol", "methods_and_checks": ["Each cluster is a free molecule, whose name gives the bond that breaks after a dash, or as atoms 1 and 2 of its SMILES, and one step's rate isn't a film's etch rate. The functionals' values are def2-TZVPD single points by PySCF 2.15.1, in SMD water unless another continuum is named, on B3LYP-D4's structures, which a learned potential proposed, and with B3LYP-D4's vibrations. Any CCSD(T) is Psi4 1.11's DLPNO, with MP2's correction to the basis limit and ωB97M-V's solvation. The separate reactants are the cluster alone, and the etchant with its waters, each at 1 mol/L but for water, which is pure. Every method's barrier is along the path whose top is the lowest found by ωB97M-V, though it may start from a minimum beside that path, and every method's highest free energy is on that same path, which needn't be the lowest by the other methods. These calculations missed their check against measurements. ωB97M-V's barriers are 13 kJ/mol (17%) off on average for molecules in water, and order 49 of 53 clearly different pairs rightly, but its differences are about as far off as the measured ones are large. Against films' etch rates it's 27 kJ/mol (30%) off for Si, Ge and their compounds, and 44 (54%) too low for metals' oxides. It orders only 24 of 35 clear pairs of films rightly, and wrongly makes nitride faster than silica in dilute HF, and Ge slower than Si in H₂O₂."], "members": [{"member": "SiF₃–CH₃", "ωB97M-V": 122.4, "PBE0-D3(BJ)": 125.4, "r²SCAN-D4": 107.9, "LC-ωPBE-D3(BJ)": 128.9, "CCSD(T)": 133.6, "ωB97M-V in C-PCM": 116.2}, {"member": "SiF₃–CH₂CH₂SiH₃", "ωB97M-V": 119.6, "PBE0-D3(BJ)": 123.0, "r²SCAN-D4": 103.5, "LC-ωPBE-D3(BJ)": 126.9, "CCSD(T)": 131.0, "ωB97M-V in C-PCM": 113.6}, {"member": "SiF₃–CH₂SiH₃", "ωB97M-V": 110.7, "PBE0-D3(BJ)": 112.6, "r²SCAN-D4": 95.3, "LC-ωPBE-D3(BJ)": 117.8, "CCSD(T)": 122.2, "ωB97M-V in C-PCM": 103.7}, {"member": "SiF₃–CH₂Si(OH)₃", "ωB97M-V": 99.8, "PBE0-D3(BJ)": 100.3, "r²SCAN-D4": 83.1, "LC-ωPBE-D3(BJ)": 105.8, "ωB97M-V in C-PCM": 97.3}, {"member": "SiF₃–CH(SiH₃)₂", "ωB97M-V": 99.7, "PBE0-D3(BJ)": 102.5, "r²SCAN-D4": 85.3, "LC-ωPBE-D3(BJ)": 111.7, "CCSD(T)": 111.4, "ωB97M-V in C-PCM": 94.4}, {"member": "SiF₃–C(SiH₃)₃", "ωB97M-V": 74.6, "PBE0-D3(BJ)": 81.6, "r²SCAN-D4": 63.5, "LC-ωPBE-D3(BJ)": 95.1, "ωB97M-V in C-PCM": 73.6}], "agreement": {"margin": 4.0, "all methods": {"on_each_member's_sign": {"agree": 6, "disagree": 0}, "on_each_pair's_order": {"agree": 13, "disagree": 0, "too_close_to_tell": 2}}, "PBE0-D3(BJ) against ωB97M-V": {"on_each_member's_sign": {"agree": 6, "disagree": 0}, "on_each_pair's_order": {"agree": 13, "disagree": 0, "too_close_to_tell": 2}, "mean_difference": 3.1, "mean_absolute_difference_as_percent_of_the_mean_size": 3.0, "mean_absolute_difference_in_changes_between_members_as_percent_of_their_mean_size": 12.0}, "r²SCAN-D4 against ωB97M-V": {"on_each_member's_sign": {"agree": 6, "disagree": 0}, "on_each_pair's_order": {"agree": 13, "disagree": 0, "too_close_to_tell": 2}, "mean_difference": -14.7, "mean_absolute_difference_as_percent_of_the_mean_size": 14.1, "mean_absolute_difference_in_changes_between_members_as_percent_of_their_mean_size": 11.0}, "LC-ωPBE-D3(BJ) against ωB97M-V": {"on_each_member's_sign": {"agree": 6, "disagree": 0}, "on_each_pair's_order": {"agree": 13, "disagree": 0, "too_close_to_tell": 2}, "mean_difference": 9.9, "mean_absolute_difference_as_percent_of_the_mean_size": 9.5, "mean_absolute_difference_in_changes_between_members_as_percent_of_their_mean_size": 28.8}, "ωB97M-V in C-PCM against ωB97M-V": {"on_each_member's_sign": {"agree": 6, "disagree": 0}, "on_each_pair's_order": {"agree": 13, "disagree": 0, "too_close_to_tell": 2}, "mean_difference": -4.67, "mean_absolute_difference_as_percent_of_the_mean_size": 4.5, "mean_absolute_difference_in_changes_between_members_as_percent_of_their_mean_size": 13.5}, "CCSD(T) against ωB97M-V": {"on_each_member's_sign": {"agree": 4, "disagree": 0}, "on_each_pair's_order": {"agree": 5, "disagree": 0, "too_close_to_tell": 1}, "mean_difference": 11.4, "mean_absolute_difference_as_percent_of_the_mean_size": 10.1, "mean_absolute_difference_in_changes_between_members_as_percent_of_their_mean_size": 2.1}}}]}